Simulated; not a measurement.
{"formula": "Sn2O(CO3)", "space_group": "P2_12_12_1", "property": "orbital make-up of the electronic states", "method": {"name": "r²SCAN, with Löwdin's projections of the states", "program": "our DFT code", "known_error": "In our tests on 61 crystals, our DFT code and VASP agreed within 0.05 eV on a centre and 1 point on a share nine times in ten, but another choice of orbitals often changes a share by 10 to 60% of itself, and typically moves a centre by 0.1 eV, or by 0.3 for an early metal's d and 0.7 for a metal's p."}, "notes": ["Our DFT code projects the states on free atoms' orbitals, made orthogonal by Löwdin's method, and our own script averages over energy, so counts and shares are approximate.", "A shell's centre is the mean energy of the middle 80% of its filled states, over all its element's atoms, and its marks are the means around their 10% and 90% points. Its count includes its share of the bonds, so a formally empty shell has one too.", "What a shell has below the lowest energy that is counted, as in the 2s bands of N, O and F, is left out, so its count can be short.", "Energies are from the valence-band top, and states are counted down to −12 eV, or −17 for Sn 5s. A shell may have gaps between its marks, so its centre is a mean and needn't be a level. Weight in a distant band can pull a mark far out, and the centre too.", "The shares of the highest filled and the lowest empty state are means over any states that are degenerate with them. Those within 0.3 eV can differ, since a flatter band nearby can outweigh that state.", "The rest of the states lies in shells that aren't named, such as most elements' outer s, or in no orbital, as between the atoms.", "These states are calculated without spin–orbit coupling, which would split Sn 5p.", "The remaining notes are on the crystal's structure and ground state.", "The gap in r²SCAN is typically 20 to 30% too narrow, by our tests."], "structure": {"cell": {"a": 5.262, "b": 9.082, "c": 9.61}, "sites": [["Sn", "4a", 0.1719, 0.0988, 0.5003], ["Sn", "4a", 0.1907, 0.6794, 0.7091], ["C", "4a", 0.2611, 0.3567, 0.7382], ["O", "4a", 0.0193, 0.5885, 0.2129], ["O", "4a", 0.0666, 0.4412, 0.752], ["O", "4a", 0.1811, 0.697, 0.9279], ["O", "4a", 0.2327, 0.2162, 0.7499]], "relaxed_in": "r²SCAN", "starting_structure": "a guess, made by putting other elements into another crystal's structure, and relaxing or resizing it with learned potentials"}, "values": {"filled_shells": {"Sn 5s": {"electrons_per_atom": 1.7, "centre_eV": -3.66, "lower_mark_eV": -8.0, "upper_mark_eV": -0.3}, "Sn 5p": {"electrons_per_atom": 1.1, "centre_eV": -2.81, "lower_mark_eV": -7.6, "upper_mark_eV": -0.3}, "C 2p": {"electrons_per_atom": 1.4, "centre_eV": -7.17, "lower_mark_eV": -8.0, "upper_mark_eV": -5.5}, "O 2p": {"electrons_per_atom": 4.8, "centre_eV": -4.09, "lower_mark_eV": -8.1, "upper_mark_eV": -1.4}}, "shares_within_0.3_eV_of_the_valence_band_top_percent": {"O 2p": 37, "Sn 5s": 36, "Sn 5p": 24, "the rest": 2}, "shares_within_0.3_eV_of_the_conduction_band_bottom_percent": {"Sn 5p": 72, "O 2p": 7, "C 2p": 5, "Sn 5s": 3, "the rest": 13}, "shares_of_the_highest_filled_state_percent": {"O 2p": 41, "Sn 5s": 32, "Sn 5p": 25, "the rest": 1}, "shares_of_the_lowest_empty_state_percent": {"Sn 5p": 72, "O 2p": 7, "C 2p": 5, "Sn 5s": 3, "the rest": 13}}, "ground_state": {"method": "r²SCAN", "program": "our DFT code", "energy_above_hull_meV_per_atom": 220, "magnetic_order": "none"}, "run_times": {"this_property": ["Our DFT code, r²SCAN single point with density of states (28 atoms, 45 k-points, 396-point k-mesh for the density of states): 96 s on 16 vCPUs (AMD EPYC)."]}}